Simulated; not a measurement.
{"material": "Amm2 BaTiO₃(100) on I-4 ZnGa₂Se₄(100)", "family": "junctions of semiconductors and insulators", "design": {"substrate": "ZnGa2Se4", "film": "BaTiO3 Amm2", "fit": 1}, "method": "One abrupt interface between two stoichiometric slabs in vacuum, at 0 K, with the film strained to the substrate. The bulk runs that line the slabs up are on that build too, but HSE06's edges are from an earlier one, and keep the places that they have there against the middle of r²SCAN+rVV10's gap. Indices are on the axes of each space group's standard setting. Each crystal was relaxed beforehand in r²SCAN+rVV10 in VASP. The learned potential PET-MAD ranked its faces and endings, and with D3 chose the arrangement, and but for magnetic metals and some other magnets set the film's thinning and inner displacements and each slab's far face, which DFT at first holds as they are. On earlier builds of our DFT code (PAW, 480 eV, dipole correction), r²SCAN+rVV10 first relaxed up to 6 Å on each side of the interface, and the same atoms of each slab alone, for up to three pairs of endings. The reported pair is the one that then had the highest work of separation less the cost of its two cuts, which is the potential's less what the bare slabs gain in DFT. Our DFT code's own optimiser moved every atom of the film, in the joined cell and alone, and the substrate's outer layers in the joined cell. The bare substrate stayed as it was. In the joined cell the film also started from the evenly strained crystal's heights, and the lower result counts. Band edges are those of the unstrained bulk crystals in HSE06, plus any spin–orbit shift, lined up by the atoms' potentials in each slab's middle, and followed to the interface along any field there. The spin–orbit shifts of ZnGa₂Se₄ and BaTiO₃ are from r²SCAN in VASP.", "check_against_measurements": {"summary": "The valence offsets were compared with published measurements on 103 pairs, whatever face was measured, and the conduction offsets on 40, many of them derived from measured gaps. They were 0.91 and 0.93 eV off (root mean square). Half of the valence offsets were within 0.38 eV, but 19 missed by over 1 eV, and the worst by 3.9 eV. Sorted afterwards, those with a face that is said to be made neutral by a partly filled plane, or with a warning of a field, did no better than predicting no change, and those with a gap of over 6 eV were about 1.2 eV off. The work and the dipole are unchecked. About a fifth of the library was added after this comparison: most of its magnets, ordered alloys and semimetals, every crystal of over 24 atoms, and those with Pr, Nd or a noble gas.", "properties": {"valence offset": {"bar": "missed, with a mean error in a change of 0.92 eV, against a bar of 0.35 and 1.76 for predicting no change", "least_change_taken_as_resolved": "0.95 eV"}, "conduction offset": {"bar": "missed, with a mean error in a change of 0.70 eV, against a bar of 0.35 and 1.42 for predicting no change", "least_change_taken_as_resolved": "0.95 eV"}}}, "known_limit": "Our DFT code often warns that a k-mesh, which is shifted off Γ, lacks the crystal's symmetry. For 107 bulk crystals with that warning, the HSE06 gaps were within 0.1 eV of VASP's. Its effect on the slabs is untested.", "warnings": ["Nothing tests how far the two crystals would react in time, or whether this interface could be grown. Other faces, endings or oxygen contents can give very different values."], "caution": "Some of these results are doubtful; see the notes after them.", "substrate": {"formula": "ZnGa2Se4", "space_group": "I-4", "lattice_lengths_A": [5.533, 5.533, 10.876], "face": "(100)", "cells_in_the_ending": 1, "outer_planes_before_relaxing": "Se₂, ZnGa₂ at 1.5 Å, Se₄ at 2.9 Å (the cut goes through a plane of Se₄, and leaves it partly filled, with Se₂)", "on_the_relaxed_bare_face": "each element's outermost atom lies at a depth of 0.0 Å for Se, 1.3 Å for Ga and 1.8 Å for Zn", "hse06_gap_eV": 2.43, "r2scan_rvv10_gap_without_spin_orbit_coupling_eV": 2.06, "spin_orbit_coupling_included": true, "bare_ionisation_energy_eV": 6.76, "bare_electron_affinity_eV": 4.34}, "film": {"formula": "BaTiO3", "space_group": "Amm2", "lattice_lengths_A": [3.972, 5.668, 5.683], "face": "(100)", "cells_in_the_ending": 1, "outer_planes_before_relaxing": "BaO, TiO₂ at 2.0 Å", "on_the_relaxed_bare_face": "each element's outermost atom lies at a depth of 0.0 Å for O, 0.0 Å for Ba and 1.9 Å for Ti", "note": "The lattice lengths are the unstrained crystal's, and the bare levels the strained film's.", "hse06_gap_eV": 3.52, "r2scan_rvv10_gap_without_spin_orbit_coupling_eV": 2.44, "spin_orbit_coupling_included": true, "bare_ionisation_energy_eV": 3.75, "bare_electron_affinity_eV": 0.23}, "fit": "4 cells of BaTiO₃(100) on 1 of ZnGa₂Se₄(100), with [001] along [010], in 60.2 Å² and 149 atoms; the film is strained by −2.6% and −4.1% in the plane, and started at +2.6% along its normal", "values": {"valence_offset_eV": null, "conduction_offset_eV": null, "work_of_separation_J_per_m2": null, "shortest_distance_across_A": 3.36, "interface_dipole_eV": null, "alignment": null}, "standard_errors": {"valence_offset_eV": null, "conduction_offset_eV": null, "interface_dipole_eV": null}, "definitions": {"valence_offset_eV": "The film's valence edge less the substrate's.", "conduction_offset_eV": "The film's conduction edge less the substrate's.", "work_of_separation_J_per_m2": "The energy to part the interface into two relaxed slabs, with the film still strained.", "shortest_distance_across_A": "The shortest distance between an atom of the substrate and one of the film.", "interface_dipole_eV": "How far joining raises the film's levels against the substrate's, from where a common vacuum level puts them.", "standard_errors": "Rough allowances for a field in a slab, charge in r²SCAN's bands or a semimetal's gap on the k-mesh. They aren't statistical, and leave out the method's own error."}, "search": ["ZnGa₂Se₄ ends, before relaxing and in one cell of its face, in Se₂, ZnGa₂ at 1.5 Å, Se₄ at 2.9 Å (the cut goes through a plane of Se₄, and leaves it partly filled, with Se₂)", "BaTiO₃ ends, before relaxing and in one cell of its face, in BaO, TiO₂ at 2.0 Å"], "other_endings": ["ranked 0.56 J/m² behind, while the films were nearly rigid, was the pair with BaTiO₃ ending in TiO₂, BaO at 2.0 Å", "only the first pair of endings had its film freed, so the others' values aren't given"], "bonding": "shortest distance across 3.36 Å (Ba–Se, the film's atom first); contacts within 1.17 times their covalent radii and 0.7 Å of both atoms' shortest: Ba–Se 6.6 per nm² at 3.36–3.43 Å", "structure": {"cell_A": [[5.533, 0.0, 0.0], [0.0, 10.876, 0.0], [0.0, 0.0, 56.0]], "symbols": "Se Se Zn Ga Ga Se Se Se Se Zn Ga Ga Se Se Se Se Zn Ga Ga Se Se Se Se Zn Ga Ga Se Se Se Se Zn Ga Ga Se Se Se Se Zn Ga Ga Se Se Se Se Zn Ga Ga Se Se Ti O O Ba O Ti O O Ba O Ti O O Ba O Ti O O Ba O Ti O O Ba O Ti O O Ba O Ti O O Ba O Ti O O Ba O Ti O O Ba O Ti O O Ba O Ti O O Ba O Ti O O Ba O Ti O O Ba O Ti O O Ba O Ti O O Ba O Ti O O Ba O Ti O O Ba O Ti O O Ba O Ti O O Ba O Ti O O Ba O", "substrate_atoms": 49, "positions_from_the_learned_potential_A": [[1.45, 1.27, 7.47], [4.11, 4.16, 7.57], [0.33, 0.43, 9.31], [5.2, 5.01, 9.4], [2.74, 2.65, 8.82], [4.11, 6.92, 10.34], [1.46, 9.43, 10.39], [1.4, 3.94, 10.53], [4.12, 1.5, 10.54], [2.76, 5.48, 11.85], [2.79, 10.86, 11.84], [0.01, 8.17, 11.85], [1.34, 1.43, 13.15], [4.23, 4.01, 13.18], [4.06, 9.43, 13.29], [1.44, 6.89, 13.32], [0.0, 0.0, 14.62], [0.0, 5.44, 14.62], [2.77, 2.72, 14.62], [4.1, 6.89, 15.91], [1.47, 9.43, 15.95], [1.29, 3.99, 16.06], [4.2, 1.45, 16.09], [2.77, 5.44, 17.39], [2.77, 0.0, 17.39], [0.0, 8.16, 17.39], [1.33, 1.45, 18.68], [4.24, 3.99, 18.71], [4.06, 9.43, 18.82], [1.44, 6.89, 18.86], [0.0, 0.0, 20.15], [0.0, 5.44, 20.15], [2.77, 2.72, 20.15], [4.11, 6.91, 21.47], [1.46, 9.41, 21.51], [1.3, 4.01, 21.62], [4.2, 1.43, 21.65], [2.75, 5.5, 22.87], [2.77, 10.84, 22.9], [5.53, 8.17, 22.94], [1.42, 1.49, 24.25], [4.12, 3.95, 24.26], [4.03, 9.39, 24.43], [1.46, 6.94, 24.48], [5.24, 0.33, 25.38], [0.31, 5.07, 25.32], [2.81, 2.64, 25.89], [1.43, 4.15, 27.17], [4.12, 1.24, 27.27], [5.27, 5.69, 48.37], [1.12, 4.44, 48.52], [1.13, 7.16, 48.53], [2.5, 5.73, 46.52], [5.27, 5.75, 46.49], [5.27, 5.71, 44.35], [1.12, 4.39, 44.43], [1.12, 7.11, 44.43], [2.5, 5.72, 42.34], [5.28, 5.74, 42.44], [5.26, 5.7, 40.23], [1.14, 4.41, 40.38], [1.14, 7.11, 40.38], [2.5, 5.72, 38.27], [5.28, 5.74, 38.37], [5.26, 5.7, 36.16], [1.14, 4.41, 36.3], [1.14, 7.11, 36.3], [2.51, 5.73, 34.19], [5.28, 5.74, 34.27], [5.27, 5.71, 32.04], [1.12, 4.37, 32.13], [1.13, 7.09, 32.13], [2.5, 5.73, 30.08], [5.26, 5.74, 30.18], [5.27, 0.26, 48.37], [1.12, 9.88, 48.52], [1.13, 1.72, 48.53], [2.5, 0.29, 46.52], [5.27, 0.31, 46.49], [5.27, 0.28, 44.35], [1.12, 9.83, 44.43], [1.12, 1.67, 44.43], [2.5, 0.29, 42.34], [5.28, 0.31, 42.44], [5.26, 0.26, 40.23], [1.14, 9.85, 40.38], [1.14, 1.67, 40.38], [2.5, 0.29, 38.27], [5.28, 0.31, 38.37], [5.26, 0.26, 36.16], [1.14, 9.85, 36.3], [1.14, 1.67, 36.3], [2.51, 0.29, 34.19], [5.27, 0.3, 34.27], [5.28, 0.31, 32.05], [1.12, 9.79, 32.15], [1.13, 1.65, 32.15], [2.51, 0.3, 30.07], [5.3, 0.27, 30.2], [2.5, 2.97, 48.37], [3.89, 1.72, 48.52], [3.89, 4.44, 48.53], [5.27, 3.01, 46.52], [2.5, 3.03, 46.49], [2.51, 3.0, 44.35], [3.89, 1.67, 44.43], [3.89, 4.39, 44.43], [5.27, 3.01, 42.34], [2.51, 3.02, 42.44], [2.5, 2.98, 40.23], [3.91, 1.69, 40.38], [3.91, 4.39, 40.38], [5.27, 3.01, 38.27], [2.51, 3.02, 38.37], [2.5, 2.98, 36.16], [3.91, 1.69, 36.3], [3.91, 4.39, 36.3], [5.27, 3.01, 34.19], [2.51, 3.02, 34.28], [2.5, 3.01, 32.03], [3.89, 1.65, 32.14], [3.89, 4.38, 32.14], [5.27, 3.0, 29.99], [2.51, 3.01, 30.2], [2.5, 8.41, 48.37], [3.89, 7.16, 48.52], [3.89, 9.88, 48.53], [5.27, 8.45, 46.52], [2.5, 8.47, 46.49], [2.51, 8.43, 44.35], [3.89, 7.11, 44.43], [3.89, 9.83, 44.43], [5.27, 8.44, 42.34], [2.51, 8.46, 42.44], [2.5, 8.42, 40.23], [3.91, 7.13, 40.38], [3.91, 9.83, 40.38], [5.27, 8.44, 38.27], [2.51, 8.46, 38.37], [2.5, 8.42, 36.16], [3.91, 7.13, 36.3], [3.91, 9.83, 36.3], [5.27, 8.44, 34.19], [2.51, 8.45, 34.27], [2.5, 8.45, 32.04], [3.9, 7.1, 32.13], [3.89, 9.81, 32.13], [5.27, 8.46, 30.15], [2.5, 8.45, 30.17]], "relaxed_positions_A": [[1.45, 1.27, 7.47], [4.11, 4.16, 7.57], [0.33, 0.43, 9.31], [5.2, 5.01, 9.4], [2.74, 2.65, 8.82], [4.11, 6.92, 10.34], [1.46, 9.43, 10.39], [1.4, 3.94, 10.53], [4.12, 1.5, 10.54], [2.76, 5.48, 11.85], [2.79, 10.86, 11.84], [0.01, 8.17, 11.85], [1.34, 1.43, 13.15], [4.23, 4.01, 13.18], [4.06, 9.43, 13.29], [1.44, 6.89, 13.32], [0.0, 0.0, 14.62], [0.0, 5.44, 14.62], [2.77, 2.72, 14.62], [4.1, 6.89, 15.91], [1.47, 9.43, 15.95], [1.29, 3.99, 16.06], [4.2, 1.45, 16.09], [2.77, 5.44, 17.39], [2.77, 0.0, 17.39], [0.0, 8.16, 17.39], [1.33, 1.45, 18.68], [4.24, 3.99, 18.71], [4.06, 9.43, 18.82], [1.44, 6.89, 18.86], [0.0, 0.0, 20.15], [0.0, 5.44, 20.15], [2.77, 2.72, 20.15], [4.1, 6.88, 21.45], [1.47, 9.4, 21.45], [1.3, 4.0, 21.59], [4.21, 1.43, 21.62], [2.76, 5.44, 22.95], [2.76, 10.82, 22.88], [5.57, 8.11, 22.92], [1.44, 1.51, 24.13], [4.25, 4.0, 24.24], [4.08, 9.39, 24.35], [1.45, 6.91, 24.43], [5.26, 0.39, 25.28], [-0.09, 5.49, 25.78], [2.82, 2.75, 25.75], [1.45, 4.14, 27.1], [4.07, 1.25, 27.11], [5.64, 5.31, 48.35], [1.48, 3.96, 48.53], [1.48, 6.68, 48.53], [2.87, 5.31, 46.45], [5.63, 5.31, 46.51], [5.63, 5.31, 44.27], [1.48, 3.95, 44.4], [1.48, 6.67, 44.4], [2.87, 5.31, 42.3], [5.63, 5.31, 42.39], [5.63, 5.31, 40.16], [1.49, 3.95, 40.28], [1.49, 6.67, 40.28], [2.87, 5.31, 38.18], [5.63, 5.31, 38.27], [5.63, 5.31, 36.04], [1.48, 3.95, 36.16], [1.49, 6.67, 36.16], [2.87, 5.31, 34.06], [5.63, 5.31, 34.16], [5.63, 5.3, 31.9], [1.49, 3.96, 32.02], [1.48, 6.68, 32.0], [2.87, 5.3, 29.92], [5.61, 5.33, 30.07], [5.64, -0.13, 48.35], [1.48, 9.4, 48.53], [1.48, 1.24, 48.53], [2.87, -0.13, 46.45], [5.63, -0.13, 46.51], [5.63, -0.12, 44.27], [1.48, 9.39, 44.4], [1.48, 1.23, 44.4], [2.87, -0.13, 42.3], [5.63, -0.13, 42.39], [5.63, -0.13, 40.16], [1.49, 9.39, 40.28], [1.49, 1.23, 40.28], [2.87, -0.13, 38.18], [5.63, -0.13, 38.28], [5.63, -0.13, 36.04], [1.49, 9.39, 36.16], [1.48, 1.23, 36.16], [2.87, -0.13, 34.06], [5.63, -0.13, 34.16], [5.64, -0.12, 31.89], [1.48, 9.38, 32.01], [1.48, 1.23, 32.02], [2.88, -0.11, 29.94], [5.66, -0.15, 30.05], [2.87, 2.59, 48.35], [4.25, 1.24, 48.53], [4.25, 3.96, 48.53], [5.63, 2.59, 46.45], [2.87, 2.59, 46.51], [2.87, 2.59, 44.27], [4.25, 1.23, 44.4], [4.25, 3.95, 44.4], [5.63, 2.59, 42.3], [2.87, 2.59, 42.39], [2.87, 2.59, 40.16], [4.25, 1.23, 40.28], [4.25, 3.95, 40.28], [5.63, 2.59, 38.18], [2.87, 2.59, 38.27], [2.87, 2.59, 36.04], [4.25, 1.23, 36.16], [4.25, 3.95, 36.16], [5.63, 2.59, 34.06], [2.87, 2.59, 34.16], [2.87, 2.59, 31.9], [4.25, 1.23, 32.01], [4.25, 3.96, 32.02], [5.64, 2.6, 29.85], [2.86, 2.6, 30.08], [2.87, 8.03, 48.35], [4.25, 6.68, 48.53], [4.25, 9.4, 48.53], [5.63, 8.03, 46.45], [2.87, 8.03, 46.51], [2.87, 8.03, 44.27], [4.25, 6.67, 44.4], [4.25, 9.39, 44.4], [5.63, 8.03, 42.3], [2.87, 8.03, 42.39], [2.87, 8.03, 40.16], [4.25, 6.67, 40.28], [4.25, 9.39, 40.28], [5.63, 8.03, 38.18], [2.87, 8.03, 38.27], [2.87, 8.03, 36.04], [4.25, 6.67, 36.16], [4.25, 9.39, 36.16], [5.63, 8.03, 34.06], [2.87, 8.03, 34.16], [2.87, 8.03, 31.89], [4.25, 6.68, 32.01], [4.25, 9.39, 32.0], [5.63, 8.02, 29.96], [2.87, 8.03, 30.04]], "largest_force_eV_per_A": 0.021}, "notes_on_the_results": {"warnings": ["ZnGa₂Se₄'s bare levels, and so the dipole, are those of its partly filled plane, and may be far from a real surface's. So may the line-up, where the crystals hardly bond.", "The film is thin, and has vacuum above it, so one under an electrode could keep more polarisation. Where the cell is wide enough, it may have lost its field by splitting into columns that are polarised in opposite directions, in a pattern that depends on the cell and can differ between the joined cell and the film alone. The comparison with measurements had nearly rigid films, and doesn't test a freed one.", "The pairs of endings were ranked with nearly rigid films, and another could come first if its film were freed too. The standard errors don't allow for that, or for a tie.", "In r²SCAN+rVV10 the joined cell has next to no gap, so charge may have passed between the crystals, which can keep the film polarised there. Its structure and bonding are less sure for that."], "why_null": "Values of valence_offset_eV, conduction_offset_eV, work_of_separation_J_per_m2, interface_dipole_eV and alignment that aren't known to be sound are left out."}, "run_times": ["structure search with the learned potential PET-MAD and D3 (149 atoms): 415 s on 16 vCPUs (Intel Xeon).", "r²SCAN+rVV10 potentials and edges of a bulk crystal in our DFT code, 2 runs (5 to 7 atoms): 11 to 17 s each on 16 vCPUs (AMD EPYC, Intel Xeon).", "HSE06 band edges of a bulk crystal in our DFT code, 2 runs (5 to 7 atoms): 11 to 19 s each on 16 vCPUs (AMD EPYC, Intel Xeon).", "r²SCAN+rVV10 relaxation of a slab in our DFT code, 4 runs (49 to 149 atoms): 57 to 3,436 s each on 16 vCPUs (AMD EPYC, Intel Xeon).", "r²SCAN+rVV10 single point of a slab in our DFT code, 4 runs (49 to 149 atoms): 29 to 415 s each on 16 vCPUs (AMD EPYC, Intel Xeon).", "r²SCAN+rVV10 relaxation of a slab in our DFT code (100 atoms): 1,057 s on 16 vCPUs (Intel Xeon).", "r²SCAN+rVV10 single point of a slab in our DFT code (100 atoms): 260 s on 16 vCPUs (Intel Xeon).", "r²SCAN+rVV10 single point of a slab in our DFT code, 3 runs (149 atoms): 246 to 288 s each on 16 vCPUs (Intel Xeon).", "r²SCAN+rVV10 single point of a slab in our DFT code, 3 runs (49 to 100 atoms): 41 to 141 s each on 8 vCPUs (AMD EPYC, Intel Xeon).", "potentials and band edges of a bulk crystal in our DFT code, in r²SCAN+rVV10, 2 runs (5 to 7 atoms): 5 to 16 s each on 16 vCPUs (AMD EPYC, Intel Xeon).", "r²SCAN+rVV10 relaxation of a slab in our DFT code, by its own optimiser, 3 runs (100 to 149 atoms): 211 to 1,073 s each on 32 vCPUs (Intel Xeon).", "HSE06 band edges of ZnGa₂Se₄, at listed points and over the zone, in our DFT code (7 atoms): 16 s on 16 vCPUs (AMD EPYC).", "HSE06 band edges of BaTiO₃, at listed points and over the zone, in our DFT code (5 atoms): 12 s on 16 vCPUs (Intel Xeon)."]}